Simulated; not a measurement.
{"formula": "Rb3Co2H9", "space_group": "P6_3/mmc", "property": "effective masses", "method": {"name": "r²SCAN without spin–orbit coupling or phonons, as the bare bands' conductivity masses, averaged over each edge's carriers at 300 K", "program": "The DFT code and BoltzTraP2 26.3.1"}, "notes": ["A carrier's mass is the harmonic mean over directions.", "The distance to the next band is the least at one k-point, among the states within 0.1 eV of the edge.", "A density-of-states mass gives the effective density of states at 300 K, and can lie under the conductivity mass where a band isn't parabolic.", "Values are capped at 50 mₑ. A heavier mass is only rough, and the interpolation's noise can make it far too light.", "The remaining notes are on the crystal's structure and ground state.", "The gap in r²SCAN is typically 20 to 30% too narrow, by our tests."], "caution": "Some of these results are doubtful; see the notes after them.", "values": {"electron_mass_mₑ": 2.0, "electron_masses_by_direction_mₑ": {"in the ab plane": 2.8, "along c": 1.2}, "electron_density_of_states_mass_mₑ": 4.1, "effective_density_of_conduction_states_at_300_K_per_cm3": 2e+20, "conduction_bottom_at": "M", "distance_to_the_next_conduction_band_eV": 0.16, "hole_mass_mₑ": "over 50", "hole_masses_by_direction_mₑ": {"in the ab plane": "over 50", "along c": "over 50"}, "hole_density_of_states_mass_mₑ": 30, "effective_density_of_valence_states_at_300_K_per_cm3": 4.1e+21, "valence_top_at": "Γ", "distance_to_the_next_valence_band_eV": 0.0}, "structure": {"cell": {"a": 5.845, "c": 14.08}, "sites": [["Rb", "2b", 0, 0, 0.25], ["Rb", "4f", "1/3", "2/3", 0.0847], ["Co", "4f", "1/3", "2/3", 0.6712], ["H", "6h", 0.5418, 0.0836, 0.25], ["H", "12k", 0.2175, 0.435, 0.605]], "relaxed_in": "r²SCAN", "starting_structure": "a guess, made by putting other elements into a known structure and scaling its cell"}, "ground_state": {"method": "r²SCAN", "program": "dft", "energy_above_hull_meV_per_atom": 0, "magnetic_order": "none"}, "notes_on_the_results": {"notes": ["Holes, whose edge lies at Γ: 290 mₑ in the ab plane and 160 along c, with a harmonic mean of 220. Their density-of-states mass, with all bands and valleys, is 29.8 mₑ. At the edge's own wavevector, the next band lies 0.03 eV lower. Among the states within 0.1 eV of the edge, that vertical distance falls to zero.", "The gap of these bands, 1.89 eV, is well under HSE06's with spin–orbit coupling, 3.94, but HSE06 can overstate the gaps of such compounds, so either may be the nearer."], "on_the_method": {"known_error": "We have no test on bands as narrow as its holes', whose masses depend strongly on the functional, and whose real carriers often hop as small polarons."}}, "run_times": {"this_property": ["r²SCAN single point with band energies, 6 runs (28 atoms, 32 k-points): from 5 s (bands at 116 k-points) to 39 s (bands at 320 k-points) on 16 vCPUs, summing to 2.2 min.", "BoltzTraP2, band interpolation and Boltzmann transport (28 atoms, 10 bands, 358 irreducible k-points): 14 s on 4 vCPUs (Intel Xeon).", "Together these used 36 vCPU-minutes."]}}